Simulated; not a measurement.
{"formula": "RaSi6ON8", "space_group": "Imm2", "property": "orbital make-up of the electronic states", "method": {"name": "r²SCAN, with Löwdin's projections of the states", "program": "our DFT code", "known_error": "In our tests on 61 crystals, our DFT code and VASP agreed within 0.05 eV on a centre and 1 point on a share nine times in ten, but another choice of orbitals often changes a share by 10 to 60% of itself, and typically moves a centre by 0.1 eV, or by 0.3 for an early metal's d and 0.7 for a metal's p."}, "notes": ["Our DFT code projects the states on free atoms' orbitals, made orthogonal by Löwdin's method, and our own script averages over energy, so counts and shares are approximate.", "A shell's centre is the mean energy of the middle 80% of its filled states, over all its element's atoms, and its marks are the means around their 10% and 90% points. Its count includes its share of the bonds, so a formally empty shell has one too.", "What a shell has below the lowest energy that is counted, as in the 2s bands of N, O and F, is left out, so its count can be short.", "Energies are from the valence-band top, and states are counted down to −12 eV. A shell may have gaps between its marks, so its centre is a mean and needn't be a level. Weight in a distant band can pull a mark far out, and the centre too.", "The shares of the highest filled and the lowest empty state are means over any states that are degenerate with them. Those within 0.3 eV can differ, since a flatter band nearby can outweigh that state.", "The rest of the states lies in shells that aren't named, such as most elements' outer s, or in no orbital, as between the atoms. At the lowest empty state it is so large that the named shells are a poor description. Most metals' empty p shells aren't projected on, so their neighbours' counts and shares take in part of that weight.", "The empty d shell of Ra is projected on for the shares, and not for the counts.", "The d shell of Ra is wide enough to take in part of the neighbours' states, so its weight in the filled states can be too high.", "The values leave out spin–orbit coupling.", "The remaining notes are on the crystal's structure and ground state.", "Nearly all the compounds of Ra from which the hull is built are copies of like elements' compounds, so a missing competing phase is likelier than usual.", "The gap in r²SCAN is typically 20 to 30% too narrow, by our tests."], "structure": {"cell": {"a": 8.13, "b": 9.745, "c": 4.854}, "sites": [["Ra", "2a", 0, 0, 0], ["Si", "4d", 0, 0.3391, 0.4752], ["Si", "8e", 0.1955, 0.3406, 0.9791], ["O", "2b", 0, 0.5, 0.3944], ["N", "4c", 0.2305, 0, 0.4522], ["N", "4d", 0, 0.3122, 0.8241], ["N", "8e", 0.1747, 0.2774, 0.3175]], "relaxed_in": "r²SCAN", "starting_structure": "a guess, made by putting other elements into another crystal's structure, with its cell estimated from like compounds, by learned potentials and a fit to DFT's volumes"}, "values": {"filled_shells": {"Si 3p": {"electrons_per_atom": 1.1, "centre_eV": -5.13, "lower_mark_eV": -8.1, "upper_mark_eV": -2.4}, "O 2p": {"electrons_per_atom": 5.2, "centre_eV": -4.76, "lower_mark_eV": -9.1, "upper_mark_eV": -1.9}, "N 2p": {"electrons_per_atom": 4.6, "centre_eV": -3.48, "lower_mark_eV": -7.6, "upper_mark_eV": -0.6}}, "shares_within_0.3_eV_of_the_valence_band_top_percent": {"N 2p": 90, "Si 3p": 3, "O 2p": 1, "Ra 6d": 1, "the rest": 4}, "shares_within_0.3_eV_of_the_conduction_band_bottom_percent": {"Ra 6d": 34, "Si 3p": 29, "N 2p": 6, "the rest": 30}, "shares_of_the_highest_filled_state_percent": {"N 2p": 88, "O 2p": 4, "Si 3p": 2, "Ra 6d": 1, "the rest": 4}, "shares_of_the_lowest_empty_state_percent": {"Si 3p": 3, "Ra 6d": 1, "N 2p": 1, "the rest": 95}}, "ground_state": {"method": "r²SCAN", "program": "our DFT code", "energy_above_hull_meV_per_atom": 0, "magnetic_order": "none"}, "run_times": {"this_property": ["Our DFT code, r²SCAN single point with density of states, 2 runs (16 atoms, 6×6×6 k-mesh, 13×13×13 k-mesh for the density of states): 28 to 75 s each on 16 vCPUs.", "Of these, the runs added for the analysis of the shells (methods run: r²SCAN) used 20 vCPU-minutes.", "Of these, the runs added for the analysis of the band edges (methods run: r²SCAN) used 7.5 vCPU-minutes.", "A calculation may also rest on runs that weren't added for it."]}}